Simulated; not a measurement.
{"formula": "Fr2RuF6", "space_group": "P-3m1", "property": "effective masses", "method": {"name": "r²SCAN without spin–orbit coupling or phonons, as the bare bands' conductivity masses, averaged over each edge's carriers at 300 K", "program": "The DFT code and BoltzTraP2 26.3.1"}, "notes": ["A carrier's mass is the harmonic mean over directions.", "The distance to the next band is the least at one k-point, among the states within 0.1 eV of the edge.", "The masses are averaged over magnetic domains.", "Spin–orbit coupling on its heavy atoms can change the masses markedly.", "The moments are held in their order, which a real crystal may have lost at 300 K. Another order, even of nearly the same energy, can halve or double a heavy mass.", "Values are capped at 50 mₑ. A heavier mass is only rough, and the interpolation's noise can make it far too light.", "The remaining notes are on the crystal's structure and ground state.", "Rough estimates, from structures that learned potentials relaxed, put some other structures of this formula higher, and DFT didn't calculate them.", "Nearly all the compounds of Fr from which the hull is built are copies of like elements' compounds, so a missing competing phase is likelier than usual.", "The magnetic orders were compared without spin–orbit coupling, which is strong on Ru, and can change which is lowest.", "r²SCAN can choose the wrong magnetic order, or give one to a crystal that really has none."], "caution": "Some of these results are doubtful; see the notes after them.", "structure": {"cell": {"a": 6.352, "c": 5.099}, "sites": [["Fr", "2d", "1/3", "2/3", 0.2948], ["Ru", "1a", 0, 0, 0], ["F", "6i", 0.1453, 0.8547, 0.7872]], "relaxed_in": "r²SCAN", "starting_structure": "a guess, made by putting other elements into another crystal's structure, with its cell estimated from like compounds, by learned potentials and a fit to DFT's volumes"}, "values": {"electron_mass_mₑ": "over 50", "electron_masses_by_direction_mₑ": {"in the ab plane": 40, "along c": "over 50"}, "electron_density_of_states_mass_mₑ": 16, "effective_density_of_conduction_states_at_300_K_per_cm3": 1.6e+21, "distance_to_the_next_conduction_band_of_its_spin_eV": 0.03, "hole_mass_mₑ": 50, "hole_masses_by_direction_mₑ": {"in the ab plane": 33, "along c": "over 50"}, "hole_density_of_states_mass_mₑ": 18, "effective_density_of_valence_states_at_300_K_per_cm3": 1.8e+21, "distance_to_the_next_valence_band_of_its_spin_eV": 0.7}, "ground_state": {"method": "r²SCAN", "program": "dft", "energy_above_hull_meV_per_atom": 0, "magnetic_order": "antiferromagnetic", "kind_of_order_is_decided_in_this_method": false}, "notes_on_the_results": {"notes": ["Electrons: 40.5 mₑ in the ab plane and 8700 along c, with a harmonic mean of 61. Their density-of-states mass, with all bands and valleys, is 15.9 mₑ. At the edge's own wavevector, the next band of its spin lies 0.10 eV higher. Among the states within 0.1 eV of the edge, that vertical distance falls to about 0.03 eV.", "Holes: 33.2 mₑ in the ab plane and 68000 along c, with a harmonic mean of 49.8. Their density-of-states mass, with all bands and valleys, is 17.6 mₑ. At the edge's own wavevector, the next band of its spin lies 0.72 eV lower. Among the states within 0.1 eV of the edge, that vertical distance falls to about 0.70 eV.", "The gap of these bands, 0.67 eV, is well under HSE06's, 2.48, so their edges may be other states than the real ones, or have other shapes.", "The magnetic cell is twice as large as the crystal's primitive cell. That folds the bands, so the next band can be the same one, brought from another wavevector.", "The remaining notes are on the crystal's structure and ground state.", "The magnetic order is undecided, since the lowest states are too close to rank with confidence.", "A distortion to a lower symmetry strains the crystal by up to 0.9% and shifts atoms by up to 0.05 Å, which is averaged out in the structure that is given.", "Without a U, the gap in r²SCAN of a compound with moments on an open d shell can be several times too narrow."], "on_the_method": {"known_error": "We have no test on magnets or on bands as narrow as its electrons' and holes', whose masses depend strongly on the functional, and whose real carriers often hop as small polarons."}}, "run_times": {"this_property": ["r²SCAN single point with band energies, 4 runs (18 atoms, 120 k-points, spin-polarised): from 23 s (bands at 50 k-points) to 59 s (bands at 320 k-points) on 16 vCPUs, summing to 2.8 min.", "BoltzTraP2, band interpolation and Boltzmann transport (18 atoms, 6 bands, 50 irreducible k-points): 3 s on 4 vCPUs (AMD EPYC).", "Together these used 44 vCPU-minutes."]}}